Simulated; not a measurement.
{"series": "Local modes of C_O–Mg_Hf in Hf₀.₅Zr₀.₅O₂ in hafnia's polar orthorhombic form, with Hf and Zr in alternate (001) planes, by charge", "what_changes": "the charge", "about": "These values are gathered from the members' own records, and the series may have further members that aren't given here. A pair of members is compared in the methods that have both. The methods disagree on it if two put it in opposite orders, each by more than any stated margin, and it's otherwise too close to tell if one is within that margin. Signs are counted likewise. A percentage is null where the mean size is within the margin. Agreement between methods doesn't show that they're right.", "quantities": [{"quantity": "the harmonic wavenumber of the highest local vibrational mode of the defect's light atoms and their neighbours, in cm⁻¹", "methods_and_checks": ["Plane-wave PAW DFT in VASP, by finite displacements, in cells of 64 to 224 sites. Each method relaxes the defect itself, on one fixed lattice. A mode counts as local only outside the host's phonon bands, so a defect with none may still vibrate faster than one whose mode lies in a gap between them. Another method's value is for the mode that is highest in r²SCAN, though it may not be that method's own highest. It's r²SCAN's value times their ratio, which may be from a smaller cell or fewer k-points. A small v is a vacancy. For modes of heavier atoms, r²SCAN passed a check against 45 measured lines in semiconductors, with none in an oxide. It found no mode for one. Its harmonic values of the rest were 2.0% off on average and 9% at worst, and its changes between defects in one host were 8% off, with the right sign in 269 of the 270 that were over 3%. HSE06 was about 2% off, and PBEsol and RPBE 3 to 4% too low."], "members": [{"member": "-2", "note": "In r²SCAN it lies 6% above the host's phonon bands. The light atom with the largest share is C (68%), which is nearest to O at 1.52 Å and Zr at 2.13 Å.", "r²SCAN": 834.0, "HSE06": 900.0, "PBEsol": 868.0, "RPBE": 827.0}, {"member": "-1", "note": "In r²SCAN it lies 28% above the host's phonon bands. The light atom with the largest share is C (63%), which is nearest to O at 1.41 Å and Hf at 2.20 Å.", "r²SCAN": 1000.0, "HSE06": 1056.0, "PBEsol": 1049.0, "RPBE": 993.0}, {"member": "+2", "note": "In r²SCAN it lies 68% above the host's phonon bands. The light atom with the largest share is C (61%), which is nearest to O at 1.30 Å and O at 1.32 Å.", "r²SCAN": 1317.0, "HSE06": 1384.0, "PBEsol": 1293.0, "RPBE": 1279.0}], "agreement": {"margin": 10.0, "all methods": {"on_each_member's_sign": {"agree": 3, "disagree": 0}, "on_each_pair's_order": {"agree": 3, "disagree": 0}}, "HSE06 against r²SCAN": {"on_each_member's_sign": {"agree": 3, "disagree": 0}, "on_each_pair's_order": {"agree": 3, "disagree": 0}, "mean_difference": 63.0, "mean_absolute_difference_as_percent_of_the_mean_size": 6.0, "mean_absolute_difference_in_changes_between_members_as_percent_of_their_mean_size": 2.3}, "PBEsol against r²SCAN": {"on_each_member's_sign": {"agree": 3, "disagree": 0}, "on_each_pair's_order": {"agree": 3, "disagree": 0}, "mean_difference": 19.7, "mean_absolute_difference_as_percent_of_the_mean_size": 3.4, "mean_absolute_difference_in_changes_between_members_as_percent_of_their_mean_size": 15.1}, "RPBE against r²SCAN": {"on_each_member's_sign": {"agree": 3, "disagree": 0}, "on_each_pair's_order": {"agree": 3, "disagree": 0}, "mean_difference": -17.3, "mean_absolute_difference_as_percent_of_the_mean_size": 1.7, "mean_absolute_difference_in_changes_between_members_as_percent_of_their_mean_size": 6.4}}}]}